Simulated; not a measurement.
{"formula": "Cs2PoO3", "space_group": "P321", "property": "effective masses", "method": {"name": "r²SCAN+rVV10 without spin–orbit coupling or phonons, as the bare bands' conductivity masses, averaged over each edge's carriers at 300 K", "program": "The DFT code and BoltzTraP2 26.3.1"}, "notes": ["A carrier's mass is the harmonic mean over directions.", "The distance to the next band is the least at one k-point, among the states within 0.1 eV of the edge.", "A density-of-states mass gives the effective density of states at 300 K, and can lie under the conductivity mass where a band isn't parabolic.", "Spin–orbit coupling on its heavy atoms can change the masses markedly.", "The remaining notes are on the crystal's structure and ground state.", "Nearly all the compounds of Po from which the hull is built are copies of like elements' compounds, so a missing competing phase is likelier than usual."], "caution": "Some of these results are doubtful; see the notes after them.", "values": {"electron_mass_mₑ": 1.4, "electron_masses_by_direction_mₑ": {"in the ab plane": 1.1, "along c": 3.7}, "electron_density_of_states_mass_mₑ": 2.2, "effective_density_of_conduction_states_at_300_K_per_cm3": 8.3e+19, "conduction_bottom_at": "K", "distance_to_the_next_conduction_band_eV": 0.6, "hole_mass_mₑ": 4.2, "hole_masses_by_direction_mₑ": {"in the ab plane": 7.2, "along c": 2.3}, "hole_density_of_states_mass_mₑ": 3.7, "effective_density_of_valence_states_at_300_K_per_cm3": 1.8e+20, "valence_top_at": "A", "distance_to_the_next_valence_band_eV": 0.03}, "structure": {"cell": {"a": 6.795, "c": 7.779}, "sites": [["Cs", "1a", 0, 0, 0], ["Cs", "1b", 0, 0, 0.5], ["Cs", "2d", "1/3", "2/3", 0.1156], ["Po", "2d", "1/3", "2/3", 0.6367], ["O", "6g", 0.1121, 0.3875, 0.757]], "relaxed_in": "r²SCAN+rVV10", "starting_structure": "a guess, made by putting other elements into another crystal's structure, with its cell estimated from like compounds, by learned potentials and a fit to DFT's volumes"}, "ground_state": {"method": "r²SCAN+rVV10", "program": "dft", "energy_above_hull_meV_per_atom": 0, "magnetic_order": "none"}, "notes_on_the_results": {"notes": ["The remaining notes are on the crystal's structure and ground state.", "Spin–orbit coupling narrows the gap in r²SCAN+rVV10 little, if at all. In our tests on such compounds of Pb, Bi or Po, that gap was typically 20 to 30% narrower than HSE06's, which may itself be too wide."], "on_the_method": {"known_error": "We have no test on bands as narrow as its holes', whose masses depend strongly on the functional, and whose real carriers often hop as small polarons, while in our tests the electrons' masses of 12 semiconductors were 8% off HSE06's."}}, "run_times": {"this_property": ["r²SCAN+rVV10 single point with band energies (12 atoms, 36 k-points, bands at 27 k-points): 37 s on 4 vCPUs (AMD EPYC).", "r²SCAN+rVV10 single point with band energies, 4 runs (12 atoms, 36 k-points): from 21 s (bands at 110 k-points) to 55 s (bands at 320 k-points) on 16 vCPUs (AMD EPYC), summing to 2.5 min.", "BoltzTraP2, band interpolation and Boltzmann transport (12 atoms, 8 bands, 268 irreducible k-points): 5 s on 4 vCPUs (Intel Xeon).", "Together these used 43 vCPU-minutes."]}}